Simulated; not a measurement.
{"property": "segregation of a dopant, solute or vacancy to a planar fault", "host": "Ag", "host_structure": "fcc", "fault": "top of the slip by 1/6[1 1 -2] on (1 1 1)", "guest": "Ta on a site of Ag", "series": ["Guests on sites of Ag at the top of the slip by 1/6[1 1 -2] on (1 1 1) in fcc Ag"], "definition": "A segregation energy is that of the cell with the guest at a site, less that with it at the reference, 10.7 Å from the fault's middle. A negative one means that the fault binds the guest. The crystal has slipped by 0.52 of the vector, where its energy is highest, so a negative one lowers the barrier to slip.", "method": "r²SCAN, with plane waves and PAW, in a fixed periodic cell of 108 sites, in which the faults lie 21 Å apart and the guest 10.1 Å from its images. The learned potential PET-MAD, which knows no charge, relaxed 15 starts, with the guest or its neighbours pushed off each site. r²SCAN relaxed every atom, from each ideal site, keeping each start's symmetry, with each atomic plane's centre held sideways. The plane waves faded out smoothly about a cutoff of 420 eV, with Gaussian smearing of 0.2 eV, and energies are taken to zero width. It was relaxed on 4×4×1 k-points, and its energy is on 6×6×2. The DFT code's search for lower electronic states ran on each final structure, on the coarser mesh, and included magnetic ones. PBEsol and RPBE repeated the main sites as single points on r²SCAN's structures, at 330 and 330 eV. The structures were scaled by 0.988 for PBEsol and 1.026 for RPBE, which brings the pure host to that functional's own volume. There is no spin–orbit coupling, and no vibration or temperature. Neighbours are listed out to 3.54 Å, or to 1.22 times the nearest one's distance if that is more.", "known_errors": "These segregation energies haven't been checked against measurements. Wider or longer cells, or denser k-meshes, moved the energies of ten substitutional solutes in nonmagnetic elemental metals by 0.005 eV (5%) on average, and at most by 0.02. Larger cells weren't tried in compounds. A search with three times the starts and no symmetry changed one of 13 cases drawn at random, none of them an interstitial, by over 0.01 eV. That was Ni in TiN, by 0.06, which can leave its site in several directions. A metal's expansion is an estimate, corrected by the finer mesh's stress and a guessed stiffness, and can differ by 0.05 Å from its relaxed structure's.", "segregation_energy_on_the_site_nearest_the_fault's_middle_eV": {"r2SCAN": 0.077, "PBEsol": 0.078, "RPBE": 0.075}, "agreement": "The methods agree on the sign. They span 0.003, or 4% of their mean size.", "lowest_site_near_the_fault": {"height_ang": -5.96, "segregation_energy_eV": {"r2SCAN": 0.006, "PBEsol": 0.009, "RPBE": 0.003}}, "sites": [{"height_ang": -1.22, "segregation_energy_eV": {"r2SCAN": 0.077, "PBEsol": 0.078, "RPBE": 0.075}, "r2SCAN": {"without_the_guest": {"neighbours_ang": "2 Ag at 2.839, 9 Ag at 2.904, 1 Ag at 3.479, 1 Ag at 3.527", "bader_charge_e": 0.0}, "neighbours_ang": "2 Ag at 2.821, 2 Ag at 2.875, 2 Ag at 2.888, 4 Ag at 2.897, 1 Ag at 2.909, 1 Ag at 3.453, 1 Ag at 3.469", "move_off_the_site_ang": 0.03, "bader_charge_e": 1.18, "segregation_on_the_coarser_mesh_eV": 0.06}}, {"height_ang": -3.59, "segregation_energy_eV": {"r2SCAN": 0.015, "PBEsol": 0.018, "RPBE": 0.009}, "r2SCAN": {"without_the_guest": {"neighbours_ang": "12 Ag at 2.903", "bader_charge_e": 0.0}, "neighbours_ang": "12 Ag at 2.887", "move_off_the_site_ang": 0.0, "bader_charge_e": 1.18, "segregation_on_the_coarser_mesh_eV": 0.015}}, {"height_ang": -5.96, "segregation_energy_eV": {"r2SCAN": 0.006, "PBEsol": 0.009, "RPBE": 0.003}, "r2SCAN": {"without_the_guest": {"neighbours_ang": "12 Ag at 2.903", "bader_charge_e": 0.0}, "neighbours_ang": "12 Ag at 2.887", "move_off_the_site_ang": 0.0, "bader_charge_e": 1.18, "segregation_on_the_coarser_mesh_eV": 0.015}}, {"height_ang": -8.33, "segregation_energy_eV": {"r2SCAN": 0.003}, "r2SCAN": {"without_the_guest": {"neighbours_ang": "12 Ag at 2.903", "bader_charge_e": 0.0}, "neighbours_ang": "12 Ag at 2.887", "move_off_the_site_ang": 0.0, "bader_charge_e": 1.18, "segregation_on_the_coarser_mesh_eV": 0.006}}, {"height_ang": -10.7, "role": "the reference", "stands_at_eV": 0.0, "r2SCAN": {"without_the_guest": {"neighbours_ang": "12 Ag at 2.903", "bader_charge_e": 0.0}, "neighbours_ang": "12 Ag at 2.887", "move_off_the_site_ang": 0.0, "bader_charge_e": 1.18}}], "change_in_the_fault's_energy_for_each_percent_of_those_sites_mJ_per_m2": {"about": "It's an estimate for dilute guests spread at random, with no segregation. One part sums the energies on the 6 atomic planes of Ag nearest the fault, and is uncertain by about 0.7, from the reference alone. The other is from the fault's own stress, as each per cent changes the lattice by +0.001%, taken as alike along all axes.", "r2SCAN": 4.3, "its_parts": {"from_the_sites": 4.3, "from_the_lattice": 0.0}}, "relaxation_volume_at_the_reference_from_the_cell's_pressure_r2SCAN_ang3": 0.1, "clean_fault_r2SCAN": {"energy_mJ_per_m2": 103, "expansion_along_the_normal_ang": 0.07, "volume_for_each_site_ang3": 17.36}, "perfect_crystal_r2SCAN": {"space_group": "Fm-3m (225)", "unstrained_cell_to_which_the_indices_refer": {"a_ang": 4.105, "b_ang": 4.105, "c_ang": 4.105, "alpha": 90.0, "beta": 90.0, "gamma": 90.0}, "bulk_modulus_at_fixed_shape_and_sites_GPa": 103}, "structures_r2SCAN": {"about": "The atoms are those nearest the guest, in Å from it, with z along the fault's normal.", "cell_ang": [[8.708, -5.028, 0.0], [0.0, 10.055, 0.0], [0.755, 0.436, 21.407]], "at_a_height_of_-1.22_ang": ["Ta 0.000 0.000 0.000", "Ag 0.738 -1.254 2.417", "Ag -0.717 1.267 2.417", "Ag 1.423 2.498 -0.025", "Ag 2.875 -0.016 -0.025", "Ag 1.429 -2.509 -0.017", "Ag -1.458 2.493 -0.017", "Ag -1.451 -2.505 -0.027", "Ag -2.895 -0.004 -0.027", "Ag 1.428 -0.843 -2.377", "Ag -0.016 1.658 -2.377", "Ag -1.451 -0.838 -2.378", "Ag -2.145 -1.239 2.405", "Ag 2.171 1.253 2.398", "Ag 2.893 1.670 -2.396", "Ag -0.011 -3.365 -2.397", "Ag -2.920 1.673 -2.397", "Ag -0.702 -3.760 2.418", "Ag -3.607 1.272 2.418", "Ag 3.644 -1.253 2.422", "Ag 0.737 3.783 2.422", "Ag -0.709 -0.409 4.792", "Ag 2.202 -3.770 2.417", "Ag -2.164 3.792 2.417", "Ag 4.336 2.503 -0.022", "Ag -0.017 5.020 -0.022", "Ag 4.339 -2.525 -0.022", "Ag 2.891 -3.361 -2.394", "Ag -1.465 4.184 -2.394", "Ag 1.438 0.830 -4.759"], "at_the_reference": ["Ta 0.000 0.000 0.000", "Ag 1.443 0.833 2.358", "Ag 1.444 2.500 0.000", "Ag 2.887 0.001 0.000", "Ag -1.443 -0.833 -2.358", "Ag 0.000 -1.668 2.357", "Ag 1.445 -0.834 -2.357", "Ag -1.444 -2.500 0.000", "Ag 1.443 -2.500 0.000", "Ag -1.445 0.834 2.357", "Ag 0.000 1.668 -2.357", "Ag -2.887 -0.001 0.000", "Ag -1.443 2.500 0.000", "Ag 2.907 1.678 -2.375", "Ag -2.907 -1.678 2.375", "Ag 0.000 -3.357 -2.374", "Ag 2.908 -1.678 2.374", "Ag -2.908 1.678 -2.374", "Ag 0.000 3.357 2.374", "Ag 1.451 -0.839 4.738", "Ag 0.001 -1.676 -4.738", "Ag -0.001 1.676 4.738", "Ag -1.451 0.839 -4.738", "Ag 1.451 0.838 -4.740", "Ag -1.451 -0.838 4.740", "Ag 2.903 3.353 2.370", "Ag -4.355 -0.838 -2.370", "Ag 4.355 0.838 2.370", "Ag -2.903 -3.353 -2.370", "Ag 4.354 2.514 0.000"]}, "run_times": ["r²SCAN relaxation of the perfect crystal, in the DFT code (1 atoms): 11 s on 8 vCPUs (AMD EPYC).", "r²SCAN single points of the perfect crystal, in the DFT code (9 atoms): 43 s on 8 vCPUs (AMD EPYC).", "r²SCAN relaxations and single points along a slip, in the DFT code, 2 runs (9 atoms): 97 to 761 s each on 16 vCPUs (AMD EPYC).", "a search of a guest's sites and forms on the learned potential PET-MAD (108 atoms): 73 s on 16 vCPUs (AMD EPYC).", "r²SCAN runs of the wide cell without a guest, in the DFT code, 2 runs (108 atoms): 96 to 490 s each on 16 vCPUs (AMD EPYC, Intel Xeon 6975P-C).", "r²SCAN relaxation and single point of a guest at one site, in the DFT code, 5 runs (108 atoms): 1,004 to 5,528 s each on 16 vCPUs (AMD EPYC 9755, Intel Xeon).", "PBEsol search for the perfect crystal's volume, in the DFT code (1 atoms): 5 s on 8 vCPUs (AMD EPYC).", "PBEsol single points on r²SCAN's structures, in the DFT code, 4 runs (108 atoms): 410 to 735 s each on 16 vCPUs (AMD EPYC, Intel Xeon, Intel Xeon 6975P-C).", "RPBE search for the perfect crystal's volume, in the DFT code (1 atoms): 6 s on 8 vCPUs (AMD EPYC).", "RPBE single points on r²SCAN's structures, in the DFT code, 4 runs (108 atoms): 388 to 712 s each on 16 vCPUs (AMD EPYC, AMD EPYC 9755, Intel Xeon)."]}